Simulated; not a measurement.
{"property": "binding of a point defect to a dislocation", "host": "Nb", "host_structure": "bcc", "dislocation": "1/2⟨111⟩ edge dislocation", "burgers_vector": "1/2⟨111⟩, 2.83 Å long", "line": "⟨112⟩", "glide_plane": "{110}", "defect": "Ru in place of Nb", "series": ["Substitutes for Nb, and its vacancy, at the 1/2⟨111⟩ edge dislocation in Nb, by defect", "Ru in place of Nb at the dislocations of Nb, by dislocation", "Substitutional Ru at the 1/2⟨111⟩ edge dislocation in bcc elements, by host"], "definition": "The defect's energy in the perfect crystal less that at its best place found at the core, each over the same cell without it, so that a positive value means attraction. The defect is defined by the atoms added and removed, and may take any shape.", "cell": "A periodic cell of 414 atoms, 8.0 Å long along the line, has two straight dislocations of opposite sign. Each lies 20 Å from the nearest other, and the cell was strained to cancel its mean normal stresses across the line, which leaves shear stresses of up to 0.2 GPa. One dislocation takes the defect.", "method": "Plane-wave PAW DFT in our DFT code, at 0 K, with no vibrations or spin–orbit coupling. Every run has a cutoff of 330 eV (the middle of its fade, and below the program's default for many elements) and Gaussian smearing of 0.25 eV. PBEsol relaxed the structures, at its own lattice. The values in r²SCAN and RPBE are single points on those, scaled to each one's own volume. Each supercell's energy follows our DFT code's search for lower electronic states, magnetic ones included. The reference is a perfect supercell of 216 atoms with the same length along the line. Forces are under 0.02 eV/Å, with the atoms over 11 Å across the line from the defect held, on a 1×1×2 k-mesh that is shifted by a quarter step. Half-shifted meshes of 2×2×8 and 3×3×8 in the two cells, run from the same moments with no new search, change PBEsol's binding by +0.01 eV, which is added to each method's value. They also decide between places within 0.08 eV.", "search": "At the core the learned potential PET-MAD made 47 relaxations, from unlike sites and from random leaps. DFT relaxed 5 structures: the lowest of those and some sites picked for their strain or bonding. The perfect crystal was searched likewise, with 1 in DFT.", "known_errors": "This kind of calculation narrowly missed its check against measurements. r²SCAN gave 9 of 13 bindings within a factor of 1.5 (median error 18%), while H in Al, N in Fe, O in Ta and Ag in Al were 36 to 70% too weak. Differences between like cases had 13 of 16 signs right, but a median error of 53%, where 50% was allowed. That covers only the hosts Al, Fe, Ni, Cu, Ag, Ta and W. In a test with embedded-atom potentials, this cell bound a vacancy 8% more strongly in W and 2% more strongly in Fe than a cell over twice as wide. In 5 DFT repeats, a line at least half as long again changed the binding by 0.015 eV (3%) on average. In 11 random cases, a search twice as wide and from another seed changed none by over 0.03 eV (3%). On nine bindings in Al, Cu, Mo and W, eight of them in smaller cells, r²SCAN in VASP differed by 0.012 eV (2%) on average, and by at most 0.035 eV (9%). On 27 in Al, Nb and Ta it differed by 0.029 eV (4%) on average, and most for Fe, whose moments differed too: by 0.12 eV (14%) in Ta, and by 0.23 eV in Nb, where our DFT code found no binding. In 58 tests of r²SCAN, PBEsol and RPBE on small cells, these settings gave forces within 0.5% of those at 600 eV with the default cores.", "binding_energy_eV": {"PBEsol": 0.12, "r²SCAN": 0.11, "RPBE": 0.13}, "agreement": "All find attraction. They span 0.02 eV, or 17% of their mean size.", "by_place": {"about": "PBEsol's binding at each unlike place that it relaxed, on the relaxations' mesh, plus the finer meshes' change of the best place's binding. So the other rows can be 0.1 eV off.", "columns": ["x from the core's middle (Å)", "y", "the clean site's volume (% over the crystal's)", "nearest atoms", "binding (eV)"], "rows": [[0.8, -0.8, -3.5, "9 Nb at 2.48–3.05 Å", 0.12], [-1.0, -0.8, -3.5, "9 Nb at 2.47–3.05 Å", 0.11], [-1.9, -0.8, -3.3, "9 Nb at 2.48–3.07 Å", 0.06], [13.4, 0.0, 0.1, "14 Nb at 2.77–3.28 Å", -0.03, "between the dislocations"], [0.4, 2.0, 12.2, "9 Nb at 2.60–3.22 Å", -0.69]]}, "structures_in_PBEsol": {"about": "Of the main states. Atoms are given in Å from the guest, with z along the line, and at the core y normal to {110}. The crystal's nearest neighbours are 2.83 Å apart. A Löwdin charge depends on its basis, and suits only a comparison of the two places.", "clean_core": {"atoms_unlike_the_crystal's_by_common_neighbour_analysis_in_8.02_ang_of_line": {"other": 13}}, "at_the_core": {"ang_from_the_core's_middle": 1.1, "side": "the extra half-plane's (compressed)", "clean_site's_Voronoi_volume_percent_over_the_crystal's": -3.5, "nearest_atoms": "9 Nb at 2.48–3.05 Å", "ang_off_its_site": 0.18, "host_atoms_that_moved_over_0.3_bonds": 0, "Lowdin_charge_e": 0.14, "moment_added_to_the_cell_muB": 0.0, "atoms": ["Ru 0.00 0.00 0.00", "Nb -2.46 0.27 -0.11", "Nb 2.47 0.36 0.04", "Nb -0.86 -2.21 1.30", "Nb 0.92 -2.17 -1.35", "Nb 0.83 0.15 2.71", "Nb -0.83 0.12 -2.72", "Nb -0.31 2.54 -1.28", "Nb 0.66 2.57 1.35", "Nb -1.68 0.20 2.54", "Nb 1.70 0.26 -2.58", "Nb 1.85 -2.16 1.31", "Nb -1.79 -2.21 -1.35", "Nb -2.62 2.72 1.28", "Nb 2.84 2.78 -1.31"]}, "in_the_perfect_crystal": {"nearest_atoms": "14 Nb at 2.78–3.27 Å", "ang_off_its_site": 0.0, "host_atoms_that_moved_over_0.3_bonds": 0, "Lowdin_charge_e": 0.14, "moment_added_to_the_cell_muB": 0.0, "atoms": ["Ru 0.00 0.00 0.00", "Nb 0.93 -2.26 -1.31", "Nb -0.93 2.26 1.31", "Nb -2.78 0.00 0.00", "Nb -0.93 -2.27 1.31", "Nb 2.78 0.00 0.00", "Nb 0.93 2.27 -1.31", "Nb -0.92 0.00 -2.64", "Nb 0.92 0.00 2.64", "Nb -1.88 2.30 -1.34", "Nb -1.88 -2.30 -1.34", "Nb 1.88 2.30 1.34", "Nb -1.88 0.00 2.67", "Nb 1.88 0.00 -2.67", "Nb 1.88 -2.30 1.34"]}}, "run_times": ["PBEsol relaxation of the host alone in the dipole's cell, with a search for lower electronic states, in our DFT code (414 atoms): 116 s on one H200.", "a search of a defect's sites and shapes, with the learned potential PET-MAD, 2 runs (216 to 414 atoms): 93 to 98 s each on 16 vCPUs (AMD EPYC).", "PBEsol relaxation of the defect in the dipole's cell, with a search for lower electronic states, in our DFT code, 5 runs (414 atoms): 83 to 90 s each on one H100.", "PBEsol single point of the host alone in the dipole's cell, on a finer mesh, in our DFT code (414 atoms): 38 s on one H200.", "PBEsol single point of the defect in the dipole's cell, on a finer mesh, in our DFT code, 3 runs (414 atoms): 34 to 35 s each on one H100.", "r²SCAN single point of the defect in the dipole's cell, with a search for lower electronic states, in our DFT code (414 atoms): 132 s on one H100.", "r²SCAN single point of the host alone in the dipole's cell, with a search for lower electronic states, in our DFT code (414 atoms): 129 s on one H200.", "RPBE single point of the defect in the dipole's cell, with a search for lower electronic states, in our DFT code (414 atoms): 72 s on one H100.", "RPBE single point of the host alone in the dipole's cell, with a search for lower electronic states, in our DFT code (414 atoms): 71 s on one H200.", "PBEsol relaxation of the host alone in the perfect supercell, with a search for lower electronic states, in our DFT code (216 atoms): 700 s on 16 vCPUs (AMD EPYC).", "PBEsol relaxation of the defect in the perfect supercell, with a search for lower electronic states, in our DFT code (216 atoms): 28 s on one H100.", "PBEsol single point of the host alone in the perfect supercell, on a finer mesh, in our DFT code (216 atoms): 21 s on one H100.", "PBEsol single point of the defect in the perfect supercell, on a finer mesh, in our DFT code (216 atoms): 21 s on one H100.", "r²SCAN single point of the defect in the perfect supercell, with a search for lower electronic states, in our DFT code (216 atoms): 42 s on one H100.", "r²SCAN single point of the host alone in the perfect supercell, with a search for lower electronic states, in our DFT code (216 atoms): 1,502 s on 16 vCPUs (AMD EPYC).", "RPBE single point of the defect in the perfect supercell, with a search for lower electronic states, in our DFT code (216 atoms): 26 s on one H100.", "RPBE single point of the host alone in the perfect supercell, with a search for lower electronic states, in our DFT code (216 atoms): 779 s on 16 vCPUs (AMD EPYC)."]}